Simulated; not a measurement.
{"property": "how strain changes a point defect's energies", "host": "polar Hf0.5Zr0.5O2 with its cations ordered", "formula": "HfZrO4", "defect": "Y on a site of Hf", "symbol": "Y_Hf", "method": "Plane-wave PAW DFT, in a supercell of 144 sites with one k-point away from Γ, Gaussian smearing of 0.01 eV and no symmetry, at 0 K and without vibrations, dispersion or spin–orbit coupling. Each charge starts from its own lowest site, structure and spin, which a search of many sites, rebonded shapes and random moves had found in r²SCAN and HSE06, without strain and with an older build. HSE06 relaxed the atoms to 0.005 eV/Å without strain, and to 0.01 at each strain of the series. DD-r²SCAN and r²SCAN each moved the atoms again, without strain. Each method has its own lattice and elastic constants, and its cutoff's middle is 510 eV in HSE06, 570 eV in DD-r²SCAN and 570 eV in r²SCAN. DD-r²SCAN is a dielectric-dependent global hybrid on r²SCAN, whose 20.5% of exact exchange is the inverse of r²SCAN's optical permittivity. Each relaxed cell was searched for lower electronic states. A strained one starts from the unstrained structure and magnetic order, so another form may come lower under strain. Dipoles come from the stress less the perfect supercell's, averaged over the defect's own symmetry. Charged formation energies have Kumagai and Oba's correction, with r²SCAN's static permittivity and its slope in the strain. Their dipoles take the band edge's own slope, in place of the program's estimated offset.", "known_error": "Against measurements, and as a share of their mean size, HSE06 missed the volumes of 12 dopants in Si, Ge, GaAs and diamond by 20% on average, the pressure shifts of 16 levels in Si, Ge, GaAs and InP by 19%, and the traceless dipoles of 6 defects in Si and diamond by 26%, with every clear sign right. Most of those levels' shifts are largely the band's own. No other host was checked, and so no oxide or nitride.", "definitions": "Strain and stress are positive in tension. The conventional cell's a lies along x and its b in the plane of x and y, and tensors are listed as xx, yy, zz, yz, xz and xy. The elastic dipole is minus the formation energy's slope in the strain, with the atoms' chemical potentials fixed. The relaxation volume is that energy's slope in the pressure, where 1 Å³ is 6.24 meV/GPa. It's the crystal's change of volume at a fixed number of sites. An atom's listed neighbours are only its nearest, and may leave out bonds that are over about a tenth longer. A charged defect's values depend on where its electrons go, and have the Fermi level tied to the valence band's top unless they name the conduction band. Where a strain splits either edge, dipoles and slopes take its mean, while the series takes the highest valence state and the lowest conduction one. Under biaxial strain the crystal is a film on the named plane with a free face, and under uniaxial stress a bar along the named direction with free sides, both by linear elasticity. The values hold only for the printed form and its copies under the host's symmetry. Any form on an unlike site or along an unlike bond wasn't strained, though it can lie close in energy and have slopes of the other sign.", "notes": ["By the search it can also take the charge 0 and +1, at which it wasn't strained."], "host_crystal": {"space_group": "Pc", "a_b_c_Å": {"HSE06": [5.256, 5.046, 5.072], "DD-r²SCAN": [5.242, 5.034, 5.059], "r²SCAN": [5.265, 5.051, 5.078]}, "β_in_HSE06_degrees": 90.2, "volume_per_atom_Å3": {"HSE06": 11.21, "DD-r²SCAN": 11.13, "r²SCAN": 11.25}, "bulk_modulus_GPa": {"HSE06": 215, "DD-r²SCAN": 227, "r²SCAN": 214}, "elastic_constants_in_HSE06_GPa": {"C11": 370, "C12": 141, "C13": 105, "C22": 415, "C23": 132, "C25": 3, "C33": 406, "C35": 3, "C44": 95, "C46": -2, "C55": 88, "C66": 130}, "band_gap_eV": {"HSE06": 5.63, "DD-r²SCAN": 6.36, "r²SCAN": 4.47}, "gap_under_pressure_meV_per_GPa": {"HSE06": 10.9, "DD-r²SCAN": 13.5, "r²SCAN": 13.0}, "dipole_to_add_per_unit_charge_for_the_conduction_band_in_HSE06_eV": [-0.3, 3.6, 4.3, 0.0, 0.6, 0.0]}, "states": [{"charge": -1, "net_spin_μB": 0, "structure_in_HSE06": {"point_group_within_0.1_Å": "1", "in_words": "One Y has 7 O at 2.16 to 2.35 Å, and lies on a site of Hf, which in the perfect crystal has 7 neighbours at a mean 2.15 Å.", "nearest_atoms_Å": ["Y 0.00 0.00 0.00", "O -0.91 1.78 -0.82", "O -1.42 -1.09 1.31", "O 1.84 1.04 -0.81", "O 0.60 1.00 1.95", "O 1.16 -1.46 -1.32", "O 1.31 -1.42 1.30", "O -1.61 -1.08 -1.32"]}, "Bader_charges_and_volumes_in_HSE06": "Y +2.27 e and 11.4 Å³; the perfect host's Hf +2.78 e and 9.7 Å³; the perfect host's O -1.38 e and 11.9 Å³; the perfect host's Zr +2.74 e and 9.8 Å³", "elastic_dipole_eV": {"HSE06": [6.6, 12.2, 10.9, -1.5, 0.4, 0.2], "DD-r²SCAN": [7.4, 12.9, 11.6, -1.6, 0.4, 0.2], "r²SCAN": [7.0, 12.3, 11.2, -1.5, 0.3, 0.2]}, "relaxation_volume_Å3": {"HSE06": 7.2, "DD-r²SCAN": 7.4, "r²SCAN": 7.5}, "relaxation_volume_with_the_Fermi_level_at_the_conduction_band_Å3": {"HSE06": 5.4, "DD-r²SCAN": 5.2, "r²SCAN": 5.4}, "slopes_of_the_formation_energy": {"meV_per_%_of_biaxial_strain": {"(0 0 1)": {"HSE06": -124, "DD-r²SCAN": -134, "r²SCAN": -126}}, "meV_per_%_of_strain_under_uniaxial_stress": {"[1 0 0]": {"HSE06": -13, "DD-r²SCAN": -15, "r²SCAN": -14}}}}], "agreement_of_the_methods": "Each of the defect's volumes and slopes has 3 methods. Of the 4 that aren't close to zero, they agree on every sign, and their range is a median 6% of the largest size.", "series_in_HSE06": {"hydrostatic_pressure": {"volume_change_%": [-1.5, 0.0, 1.5], "pressure_GPa": [3.38, 0.0, -3.06], "band_gap_eV": [5.668, 5.627, 5.598], "charge_-1": {"change_in_formation_energy_meV": [149, 0, -140], "mean_distance_from_Y_to_its_7_nearest_O_Å": [2.256, 2.268, 2.28]}}, "biaxial_strain_on_(0 0 1)": {"strain_%": [-2.0, -1.0, 0.0, 1.0, 2.0], "stress_GPa": [-10.21, -4.89, 0.0, 4.36, 8.01], "volume_change_per_unit_strain": 1.42, "band_gap_eV": [5.648, 5.638, 5.627, 5.625, 5.643], "rise_of_the_valence_top_beyond_its_mean_slope_meV": [0, -1, 0, -4, -19], "charge_-1": {"change_in_formation_energy_meV": [251, 127, 0, -119, -218], "mean_distance_from_Y_to_its_7_nearest_O_Å": [2.245, 2.256, 2.268, 2.28, 2.292]}}, "uniaxial_stress_along_[1 0 0]": {"strain_%": [-1.0, 0.0, 1.0], "stress_GPa": [-3.24, 0.0, 2.98], "volume_change_per_unit_strain": 0.55, "band_gap_eV": [5.607, 5.627, 5.648], "charge_-1": {"change_in_formation_energy_meV": [13, 0, -11], "mean_distance_from_Y_to_its_7_nearest_O_Å": [2.264, 2.268, 2.272]}}}, "run_times": ["HSE06 relaxation and search for lower states of the perfect supercell, in the DFT code (144 atoms): 38 s on one H100.", "HSE06 relaxation and search for lower states, in the DFT code (144 atoms): 41 s on one H200.", "HSE06 relaxations and searches for lower states under strain of the perfect supercell, in the DFT code, 2 runs (144 atoms): 71 to 140 s each on one H200.", "HSE06 relaxations and searches for lower states under strain of the perfect supercell, in the DFT code (144 atoms): 72 s on one H100.", "HSE06 relaxations and searches for lower states under strain, in the DFT code (144 atoms): 252 s on one H200.", "DD-r²SCAN relaxation and search for lower states of the perfect supercell, in the DFT code (144 atoms): 51 s on one H100.", "DD-r²SCAN relaxation and search for lower states, in the DFT code (144 atoms): 47 s on one H200.", "r²SCAN relaxation and search for lower states of the perfect supercell, in the DFT code (144 atoms): 185 s on 8 vCPUs (AMD EPYC).", "r²SCAN relaxation and search for lower states, in the DFT code (144 atoms): 236 s on 8 vCPUs (AMD EPYC)."]}